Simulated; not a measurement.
{"material": "Fm-3m Co(110) on Pnma LaYO₃(001)", "family": "metals on semiconductors and insulators", "design": {"substrate": "LaYO3", "film": "Co Fm-3m", "fit": 1}, "method": "One abrupt interface between two stoichiometric slabs in vacuum, at 0 K, with the film strained to the substrate. Indices are on the axes of each space group's standard setting. Each crystal was relaxed beforehand in r²SCAN+rVV10 in VASP. The learned potential PET-MAD ranked its faces and endings, and with D3 chose the arrangement, and but for magnetic metals and some other magnets set the film's thinning and inner displacements and each slab's far face, which DFT holds as they are. r²SCAN+rVV10 in our DFT code (PAW, 480 eV, dipole correction) relaxed up to 6 Å on each side of the interface, and the same atoms of each slab alone, for up to three pairs of endings. The values are those of the pair with the highest work of separation less the cost of its two cuts, which is the potential's less what the bare slabs gain in DFT. That pair's bare substrate is then looked up in a table, made once beforehand, of the slabs that this library's calculations relaxed for the same cut of that face. The lowest in the same cell and on the same k-mesh is taken, unless one on another mesh, or in a smaller cell that tiles this one, is clearly lower. Any with more paired anions is passed over. The table's slab is run as it stands, in this cell and on this k-mesh, and here it's 0.09 J/m² lower than the search's own. So the work of separation, the substrate's bare levels and the dipole are that slab's. The bare film is the search's own, and may not be its lowest. The field that carries the joined cell's band edges to the interface is still fitted with the search's own slab. Band edges are those of the unstrained bulk crystals in HSE06, plus any spin–orbit shift, lined up by the atoms' potentials in each slab's middle, and followed to the interface along any field there. The spin–orbit shifts of LaYO₃ are from r²SCAN in VASP.", "check_against_measurements": {"summary": "The barriers were compared with published measurements on 249 pairs, whatever face was measured and with a pair's two barriers related by its measured gap, and were 0.45 eV off for electrons and 0.53 for holes (root mean square), with the largest misses on wide gaps. Their differences between two substrates under one metal beat predicting none, though for electrons only narrowly without the gaps of over 5 eV, but those between two metals on one substrate didn't: they were 0.44 eV off against 0.38, though 70% of those measured at 0.2 eV or more had the right sign. The works were compared with those of 62 pairs, mostly from liquid drops on ceramics or glass and then raised by 28% (the median by which the solid metals' calculated surface energies exceed their liquids' measured surface tensions), and were 0.76 J/m² too high on average, most of all on nitrides, SiC and diamond, and their differences were worse than predicting none (1.04 against 0.54 J/m²). The dipole is unchecked. Where two metals' barriers were calculated to differ by 0.65 eV or more, the measured difference was typically a third of that, so a ranking of metals is the calculation's, and may not hold in real contacts. The 25 electron barriers that were calculated at 0.6 eV or less, with 1.5 eV or more for holes, were 0.5 eV too low on average. About a fifth of the library was added after this comparison: most of its magnets, ordered alloys and semimetals, every crystal of over 24 atoms, and those with Pr, Nd or a noble gas. Eleven electron barriers with those metals, seven of them Cr's, were then 0.77 eV off, or 0.43 without Cr on BN, which was 2.2 eV too low. Three more were stopped unfinished.", "properties": {"electron barrier": {"bar": "missed, with an error in a change of substrate of 0.63 eV, against a bar of 0.40 and 1.31 for predicting no change", "least_change_taken_as_resolved": "0.65 eV"}, "hole barrier": {"bar": "missed, with an error in a change of substrate of 0.80 eV, against a bar of 0.40 and 1.71 for predicting no change", "least_change_taken_as_resolved": "0.8 eV"}}, "failed": {"a barrier's change between two metals on one substrate": "an error of 0.44 eV, against a bar of 0.40 and 0.38 for predicting no change", "work of separation": "an error in a change of 1.04 J/m², against a bar of 0.45 and 0.54 for predicting no change"}}, "known_limit": "Against measurements of liquid metals on crystals with a gap, this method's works of separation did worse than predicting no change. They are those of ideal, clean faces, and can be many times the measured ones, above all on diamond, SiC and nitrides.", "warnings": ["Nothing tests how far the two crystals would react in time, or whether this interface could be grown. Other faces, endings or oxygen contents can give very different values."], "caution": "Some of these results are doubtful; see the notes after them.", "substrate": {"formula": "LaYO3", "space_group": "Pnma", "lattice_lengths_A": [6.075, 8.487, 5.868], "face": "(001)", "cells_in_the_ending": 1, "outer_planes_before_relaxing": "O₂, O at 0.4 Å, La₂Y₂ at 1.1 Å, O at 1.9 Å", "on_the_relaxed_bare_face": "each element's outermost atom lies at a depth of 0.0 Å for O, 0.5 Å for La and 0.8 Å for Y", "hse06_gap_eV": 6.29, "r2scan_rvv10_gap_without_spin_orbit_coupling_eV": 4.99, "spin_orbit_coupling_included": true, "bare_ionisation_energy_eV": 6.17, "bare_electron_affinity_eV": -0.12}, "film": {"formula": "Co", "space_group": "Fm-3m", "lattice_lengths_A": [3.502, 3.502, 3.502], "face": "(110)", "cells_in_the_ending": 1, "outer_planes_before_relaxing": "Co, Co at 1.2 Å, Co at 2.5 Å", "note": "The lattice lengths are the unstrained crystal's, and the bare levels the strained film's.", "bare_work_function_eV": 4.61}, "fit": "6 cells of Co(110) on 1 of LaYO₃(001), with [1-1-1] along [100], in 51.6 Å² and 130 atoms; the film is strained by +0.1% and −1.1% in the plane and +0.5% along its normal", "values": {"electron_barrier_eV": 2.71, "hole_barrier_eV": 3.58, "work_of_separation_J_per_m2": 2.16, "shortest_distance_across_A": 1.99, "interface_dipole_eV": 2.02}, "standard_errors": {}, "definitions": {"electron_barrier_eV": "The substrate's conduction edge less the Fermi level.", "hole_barrier_eV": "The Fermi level less the substrate's valence edge.", "work_of_separation_J_per_m2": "The energy to part the interface into two relaxed slabs, with the film still strained.", "shortest_distance_across_A": "The shortest distance between an atom of the substrate and one of the film.", "interface_dipole_eV": "How far joining raises the film's levels against the substrate's, from where a common vacuum level puts them."}, "search": ["the learned potential PET-MAD, with D3's dispersion, relaxed 32 placings, and has a work of separation of 2.46 J/m² for this one, against its own bare slabs", "LaYO₃ ends, before relaxing and in one cell of its face, in O₂, O at 0.4 Å, La₂Y₂ at 1.1 Å, O at 1.9 Å", "the potential has no spin, and was given Ni in place of Co", "in the search, ferromagnetic Co kept its bulk's structure throughout"], "other_endings": [], "bonding": "shortest distance across 1.99 Å (Co–O, the film's atom first); contacts within 1.17 times their covalent radii and 0.7 Å of both atoms' shortest: Co–O 11.6 per nm² at 1.99–2.15 Å, Co–Y 7.8 per nm² at 3.09–3.61 Å, Co–La 5.8 per nm² at 3.32–3.70 Å", "structure": {"cell_A": [[6.075, 0.0, 0.0], [0.0, 8.487, 0.0], [0.0, 0.0, 46.08]], "symbols": "O O O La Y Y La O O O O O O La Y Y La O O O O O O La Y Y La O O O O O O La Y Y La O O O O O O La Y Y La O O O O O O La Y Y La O O O O O O La Y Y La O O O Co Co Co Co Co Co Co Co Co Co Co Co Co Co Co Co Co Co Co Co Co Co Co Co Co Co Co Co Co Co Co Co Co Co Co Co Co Co Co Co Co Co Co Co Co Co Co Co Co Co Co Co Co Co Co Co Co Co Co Co", "substrate_atoms": 70, "positions_from_the_learned_potential_A": [[2.26, 4.06, 7.13], [2.26, 0.18, 7.12], [0.55, 6.37, 7.53], [3.26, 2.12, 7.83], [0.22, 8.47, 7.99], [0.23, 4.27, 7.99], [2.94, 6.37, 7.65], [5.65, 2.12, 8.13], [4.31, 4.89, 9.02], [4.3, 7.84, 9.02], [1.01, 4.53, 9.94], [1.01, 8.21, 9.94], [2.72, 2.12, 10.07], [5.75, 6.36, 10.7], [3.07, 8.47, 10.8], [3.07, 4.26, 10.8], [0.36, 2.12, 10.98], [3.39, 6.37, 11.58], [4.9, 3.66, 11.96], [4.9, 0.59, 11.96], [1.86, 3.66, 12.64], [1.86, 0.59, 12.64], [0.36, 6.37, 13.0], [3.34, 2.12, 13.67], [0.0, 0.0, 13.77], [0.0, 4.24, 13.77], [2.74, 6.37, 13.86], [5.71, 2.12, 14.53], [4.22, 4.83, 14.89], [4.22, 7.9, 14.89], [1.18, 4.83, 15.57], [1.18, 7.9, 15.57], [2.67, 2.12, 15.94], [5.77, 6.37, 16.61], [3.04, 0.0, 16.7], [3.04, 4.24, 16.7], [0.3, 2.12, 16.79], [3.4, 6.37, 17.46], [4.9, 3.66, 17.83], [4.9, 0.59, 17.83], [1.86, 3.66, 18.51], [1.86, 0.59, 18.51], [0.36, 6.37, 18.87], [3.34, 2.12, 19.54], [0.0, 0.0, 19.63], [0.0, 4.24, 19.63], [2.74, 6.37, 19.73], [5.71, 2.12, 20.4], [4.22, 4.83, 20.76], [4.22, 7.9, 20.76], [1.2, 4.88, 21.41], [1.19, 7.89, 21.43], [2.67, 2.11, 21.81], [5.77, 6.39, 22.45], [3.02, 0.02, 22.55], [3.01, 4.22, 22.55], [0.26, 2.09, 22.71], [3.4, 6.36, 23.27], [4.81, 3.58, 23.78], [4.93, 0.47, 23.68], [1.69, 3.63, 24.29], [1.73, 0.57, 24.33], [0.36, 6.33, 24.76], [3.21, 2.15, 25.42], [6.03, 8.43, 25.55], [6.02, 4.24, 25.54], [2.75, 6.4, 25.5], [5.66, 2.09, 26.26], [3.85, 4.49, 26.33], [3.85, 8.4, 26.32], [4.7, 3.23, 38.96], [2.68, 3.93, 37.71], [4.7, 3.23, 36.47], [2.68, 3.93, 35.22], [4.7, 3.23, 33.98], [2.68, 3.93, 32.73], [4.7, 3.23, 31.49], [2.68, 3.93, 30.24], [4.7, 3.23, 29.0], [2.68, 3.93, 27.76], [4.7, 7.47, 38.96], [2.68, 8.18, 37.71], [4.7, 7.47, 36.47], [2.68, 8.18, 35.22], [4.7, 7.47, 33.98], [2.68, 8.18, 32.73], [4.7, 7.47, 31.49], [2.68, 8.18, 30.24], [4.7, 7.47, 29.0], [2.68, 8.18, 27.76], [0.65, 4.64, 38.96], [4.7, 5.35, 37.71], [0.65, 4.64, 36.47], [4.7, 5.35, 35.22], [0.65, 4.64, 33.98], [4.7, 5.35, 32.73], [0.65, 4.64, 31.49], [4.7, 5.35, 30.24], [0.65, 4.64, 29.0], [4.7, 5.35, 27.76], [0.65, 0.4, 38.96], [4.7, 1.1, 37.71], [0.65, 0.4, 36.47], [4.7, 1.1, 35.22], [0.65, 0.4, 33.98], [4.7, 1.1, 32.73], [0.65, 0.4, 31.49], [4.7, 1.1, 30.24], [0.65, 0.4, 29.0], [4.7, 1.1, 27.76], [2.68, 6.06, 38.96], [0.65, 6.76, 37.71], [2.68, 6.06, 36.47], [0.65, 6.76, 35.22], [2.68, 6.06, 33.98], [0.65, 6.76, 32.73], [2.68, 6.06, 31.49], [0.65, 6.76, 30.24], [2.68, 6.06, 29.0], [0.65, 6.76, 27.76], [2.68, 1.81, 38.96], [0.65, 2.52, 37.71], [2.68, 1.81, 36.47], [0.65, 2.52, 35.22], [2.68, 1.81, 33.98], [0.65, 2.52, 32.73], [2.68, 1.81, 31.49], [0.65, 2.52, 30.24], [2.68, 1.81, 29.0], [0.65, 2.52, 27.76]], "relaxed_positions_A": [[2.26, 4.06, 7.13], [2.26, 0.18, 7.12], [0.55, 6.37, 7.53], [3.26, 2.12, 7.83], [0.22, 8.47, 7.99], [0.23, 4.27, 7.99], [2.94, 6.37, 7.65], [5.65, 2.12, 8.13], [4.31, 4.89, 9.02], [4.3, 7.84, 9.02], [1.01, 4.53, 9.94], [1.01, 8.21, 9.94], [2.72, 2.12, 10.07], [5.75, 6.36, 10.7], [3.07, 8.47, 10.8], [3.07, 4.26, 10.8], [0.36, 2.12, 10.98], [3.39, 6.37, 11.58], [4.9, 3.66, 11.96], [4.9, 0.59, 11.96], [1.86, 3.66, 12.64], [1.86, 0.59, 12.64], [0.36, 6.37, 13.0], [3.34, 2.12, 13.67], [0.0, 0.0, 13.77], [0.0, 4.24, 13.77], [2.74, 6.37, 13.86], [5.71, 2.12, 14.53], [4.22, 4.83, 14.89], [4.22, 7.9, 14.89], [1.18, 4.83, 15.57], [1.18, 7.9, 15.57], [2.67, 2.12, 15.94], [5.77, 6.37, 16.61], [3.04, 0.0, 16.7], [3.04, 4.24, 16.7], [0.3, 2.12, 16.79], [3.4, 6.37, 17.46], [4.9, 3.66, 17.83], [4.9, 0.59, 17.83], [1.86, 3.66, 18.51], [1.86, 0.59, 18.51], [0.36, 6.37, 18.87], [3.34, 2.12, 19.54], [0.0, 0.0, 19.63], [0.0, 4.24, 19.63], [2.74, 6.37, 19.73], [5.71, 2.12, 20.4], [4.22, 4.83, 20.76], [4.22, 7.9, 20.76], [1.19, 4.86, 21.41], [1.19, 7.89, 21.42], [2.68, 2.12, 21.81], [5.77, 6.39, 22.45], [3.02, 0.02, 22.55], [3.01, 4.23, 22.54], [0.28, 2.09, 22.71], [3.39, 6.36, 23.26], [4.82, 3.61, 23.76], [4.93, 0.46, 23.68], [1.7, 3.65, 24.28], [1.72, 0.59, 24.31], [0.36, 6.33, 24.76], [3.24, 2.15, 25.39], [6.02, 8.43, 25.54], [6.02, 4.24, 25.53], [2.78, 6.39, 25.48], [5.69, 2.08, 26.24], [3.88, 4.53, 26.38], [3.81, 8.43, 26.32], [4.7, 3.22, 39.03], [2.68, 3.93, 37.79], [4.7, 3.22, 36.54], [2.68, 3.93, 35.3], [4.7, 3.22, 34.05], [2.68, 3.93, 32.81], [4.71, 3.22, 31.57], [2.68, 3.93, 30.32], [4.71, 3.2, 29.13], [2.66, 3.93, 27.89], [4.7, 7.46, 39.03], [2.68, 8.17, 37.79], [4.7, 7.46, 36.54], [2.68, 8.17, 35.3], [4.7, 7.46, 34.05], [2.68, 8.17, 32.81], [4.7, 7.46, 31.57], [2.68, 8.19, 30.33], [4.71, 7.45, 29.1], [2.62, 8.19, 27.91], [0.65, 4.63, 39.03], [4.7, 5.34, 37.79], [0.65, 4.63, 36.54], [4.7, 5.34, 35.3], [0.65, 4.63, 34.05], [4.71, 5.34, 32.82], [0.66, 4.62, 31.56], [4.7, 5.33, 30.35], [0.65, 4.59, 29.01], [4.72, 5.36, 27.98], [0.65, 0.39, 39.03], [4.7, 1.1, 37.79], [0.65, 0.39, 36.54], [4.7, 1.1, 35.3], [0.65, 0.39, 34.05], [4.7, 1.1, 32.81], [0.65, 0.39, 31.56], [4.7, 1.09, 30.33], [0.65, 0.37, 29.05], [4.7, 1.09, 27.88], [2.68, 6.05, 39.03], [0.65, 6.75, 37.79], [2.68, 6.05, 36.54], [0.65, 6.75, 35.3], [2.68, 6.05, 34.05], [0.65, 6.75, 32.82], [2.68, 6.05, 31.56], [0.65, 6.74, 30.37], [2.67, 6.07, 29.08], [0.66, 6.72, 28.02], [2.68, 1.8, 39.03], [0.65, 2.51, 37.79], [2.68, 1.8, 36.54], [0.65, 2.51, 35.3], [2.68, 1.8, 34.05], [0.65, 2.51, 32.81], [2.68, 1.81, 31.56], [0.66, 2.5, 30.32], [2.68, 1.83, 29.04], [0.71, 2.47, 27.86]], "largest_force_eV_per_A": 0.067}, "notes_on_the_results": {"warnings": ["The method joins the film to the table's slab again only where under 0.5 J/m² of work is left, so this joined cell is the search's own, and may not be the lowest. A lower one would have a higher work, and could have another line-up and dipole.", "The comparison with measurements had each search's own bare slabs and joined cell, so it doesn't test a work that is found this way.", "The comparison with measurements had no search of the whole zone, and took every spin–orbit shift from r²SCAN, so it doesn't test how the edges of LaYO₃ are found here."]}, "run_times": ["structure search with the learned potential PET-MAD and D3 (130 atoms): 236 s on 16 vCPUs (Intel Xeon).", "r²SCAN+rVV10 potentials and edges of a bulk crystal in our DFT code (20 atoms): 8 s on 16 vCPUs (AMD EPYC).", "HSE06 band edges of a bulk crystal in our DFT code (20 atoms): 29 s on 60 vCPUs (AMD EPYC).", "r²SCAN+rVV10 relaxation of a slab in our DFT code, 3 runs (60 to 130 atoms): 83 to 3,059 s each on 16 vCPUs (Intel Xeon).", "r²SCAN+rVV10 single point of a slab in our DFT code (130 atoms): 687 s on 60 vCPUs (AMD EPYC).", "r²SCAN+rVV10 single point of a slab in our DFT code, 2 runs (60 to 70 atoms): 59 to 215 s each on 16 vCPUs (AMD EPYC, Intel Xeon).", "r²SCAN+rVV10 single point of the table's slab in our DFT code (70 atoms): 83 s on 16 vCPUs (AMD EPYC).", "HSE06 band edges of LaYO₃, at listed points and over the zone, in our DFT code (20 atoms): 23 s on 16 vCPUs (AMD EPYC)."]}